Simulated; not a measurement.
{"formula": "La2MgTe4", "space_group": "I-42d", "property": "surface energy and band edges", "of": {"face": "(1 0 1)", "terminations": ["half a plane of Te, with La at 0.76 Å beneath it as cut", "half a plane of Te, with Mg at 0.09 Å beneath it as cut"]}, "method": {"name": "r²SCAN+rVV10 on a slab", "program": "dft"}, "notes": ["The cut leaves half of one plane on each side, and a face that ends in a whole plane can have very different values.", "The cut breaks 9.3 La–Te (3.15 to 3.51 Å) and 3.9 Mg–Te (2.95 Å) bonds per nm², besides 5.5 Mg–Te (3.65 Å) contacts, for the two new faces together.", "The slab's two sides differ, so its energy and stress are their means, and any pair of numbers is in the order of the terminations.", "The slab is bare and stoichiometric. A learned potential (PET-OMat) chose its cut.", "The values leave out spin–orbit coupling.", "The remaining notes are on the crystal's structure and ground state.", "The gap in r²SCAN+rVV10 is typically 20 to 30% too narrow, by our tests.", "With spin–orbit coupling a gap in r²SCAN+rVV10 is usually too narrow, so it needn't be nearer the real one than the gap without."], "caution": "Some of these results are doubtful; see the notes after them.", "structure": {"cell": {"a": 9.357, "c": 10.041}, "sites": [["Mg", "4a", 0, 0, 0], ["La", "8d", 0.379, 0.25, 0.125], ["Te", "16e", 0.0692, 0.1986, 0.3058]], "relaxed_in": "r²SCAN+rVV10", "starting_structure": "a guess, made by putting other elements into a known structure and scaling its cell", "slab": {"atoms": 84, "thickness_A": 20.5, "surface_cell": {"a": 8.31, "b": 15.62, "gamma": 81.8}}}, "values": {"mean_surface_energy_J_per_m2": null, "ionisation_energy_eV": null, "electron_affinity_eV": null}, "ground_state": {"method": "r²SCAN+rVV10", "program": "dft", "energy_above_hull_meV_per_atom": 87, "magnetic_order": "none"}, "notes_on_the_results": {"notes": ["As cut, the slab has an electric field inside, from a polar cut or from charge that passes between its sides, and it wasn't relaxed. Another termination of this face needn't have one. Such a field tilts a slab's levels, and makes its energy depend on its thickness. So its figures are unreliable, and none is given as a value."], "on_the_method": {"known_error": "None applies, since it gives no value."}}, "run_times": {"this_property": ["The learned potential PET-OMat, first guess at the structure, which DFT may not use (14 atoms): 8 s on 4 vCPUs (AMD EPYC).", "The learned potential PET-OMat, screening and relaxations of candidate slabs, 4 runs (at most 128 atoms): from 1.9 min (1 face) to 12 min (12 faces) on 16 vCPUs (AMD EPYC), summing to 19 min.", "r²SCAN+rVV10 single point, 35 runs: from 11 s (28 atoms, 24 k-points) to 7.0 min (84 atoms, 28 k-points, cell with vacuum) on 16 vCPUs, summing to 67 min.", "r²SCAN+rVV10 single point, 4 runs (14 atoms): from 19 s (42 k-points) to 39 s (45 k-points) on 4 vCPUs, summing to 2.0 min.", "r²SCAN+rVV10 relaxation in a fixed cell, 9 runs (cell with vacuum): from 22 s (28 atoms, 4 k-points, 5 steps) to 8.5 min (112 atoms, 6 k-points, 10 steps) on 16 vCPUs, summing to 19 min.", "r²SCAN+rVV10 single point with band energies, 4 runs (cell with vacuum): from 92 s (42 atoms, 9 k-points, bands at 20 k-points) to 6.1 min (84 atoms, 6 k-points, bands at 17 k-points) on 16 vCPUs (AMD EPYC), summing to 18 min.", "r²SCAN+rVV10 single point with band energies, 2 runs (14 atoms, bands at 1 k-point): 6 s (16 k-points) and 20 s (32 k-points) on 4 vCPUs.", "HSE06 single point with band energies (14 atoms, 32 k-points, bands at 1 k-point): 34 s on 16 vCPUs (AMD EPYC).", "HSE06 single point, 2 runs (56 atoms, 2 k-points, cell with vacuum): 78 s to 3.9 min each on 16 vCPUs.", "Together these used 34 vCPU-hours.", "These runs were for 10 cuts of its faces together."]}}